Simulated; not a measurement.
{"property": "nucleation of a metal on a surface: a small cluster, flat against heaped", "metal": "Au", "atoms": 4, "substrate": "Mo(110), with half a layer of O in threefold hollows (2×1)", "series": ["Au clusters on Mo(110), with half a layer of O in threefold hollows (2×1), by the number of atoms", "Clusters of 4 atoms on Mo(110), with half a layer of O in threefold hollows (2×1), by the metal", "Clusters of 4 Au atoms, by the substrate"], "slab": "The slab was cut from the bulk crystal, with 4 atomic layers. The lowest 2 are held at the bulk's places. Its cell has 72 atoms. The pattern of O is borrowed from W(110).", "method": "Plane-wave PAW DFT, with a dipole correction, a 3×3 k-mesh and 0.15 eV of Gaussian smearing, from which the energies are extrapolated to none. r²SCAN+rVV10 (cutoff 570 eV) chose the structures. RPBE (510 eV) and PBEsol (510 eV) relaxed those again wherever they give a value, with no wider search. All are on r²SCAN+rVV10's lattice. In the DFT code each final energy had a search for lower electronic states with collinear spins, which doesn't try every magnetic order. There is no spin–orbit, zero-point or thermal term, and no vibrations were calculated. The free atom is in each method's lowest state, which needn't be the real atom's.", "search": "The learned potentials PET-MAD-S v1.6.0 and PET-OMat-S v1.0.0 (with D3) and a third one relaxed 506 random, grown and altered starts, and any that split or came within 4.3 Å of its periodic image was dropped. r²SCAN+rVV10 at 450 eV on a 2×2 k-mesh shifted off Γ began to relax 13 of their low structures, and went on with 5, of which 3 had the full settings. A potential also chose some of the relaxations' steps, but every structure here ends on DFT's own forces (at most 0.06 eV/Å, or 0.08 in the other relaxed methods).", "definitions": "A cluster is heaped if an atom sits on top of others, or stands over 1.2 Å above one and clearly further from the slab, so an upright one counts. Any other is called flat, and can be tilted, puckered or even three-dimensional. Either may be a saddle. One under which a bond of the slab has parted counts apart, as reacted. Reactions, alloying and defects weren't searched for. But for their difference, the energies are of the lower of flat and heaped, and a positive binding is a gain.", "known_errors": "This method missed our own marks against measurements. In r²SCAN+rVV10, dimers' binding on metals had a median error of 47% (0.09 eV; always guessing the measured median gives 34%), too strong in 6 of 14, with the right sign in 10 of 11 changes over 0.1 eV. Lone atoms' binding, nearly all on metals, had a median error of 26% (0.53 eV; always guessing the measured median gives 15%), too strong in 21 of 26, with the right sign in 48 of 62 changes over 0.1 eV. Whether the flat cluster of six is the lower gave the observed wetting in 50 of 59 pairs, and wrongly said 'wets' in 9 and 'does not wet' in 0, while guessing that metals alone are wetted gets 50. No nitride, silica or passivated face was among these. A search of twice the effort from another seed, on 25 random pairs of this sort, ended over 0.1 eV lower for 8 of 129 structures and as much higher for 1 (by at most 1.2 eV, or 11% of that one's binding against free atoms). It found 6 forms that the first hadn't, and missed 3. With a denser mesh (and a metal one layer thicker) or a wider sheet, the binding per atom of 12 clusters of four against free atoms moved by at most 0.09 eV (2%). Heaped less flat moved by at most 0.11 eV (10% of its mean size), but for one case whose new search missed the lowest heap, by 2.0 eV.", "doubts": ["Some of these results are doubtful; see the notes after them."], "energies_eV": {"heaped less flat, for the whole cluster (positive if flat is lower)": {"r²SCAN+rVV10": -1.07, "PBEsol": -1.17}, "binding per atom, against lone adatoms": {"r²SCAN+rVV10": 0.02, "RPBE": 0.05, "PBEsol": 0.05}, "binding of the last atom, against a lone adatom": {"r²SCAN+rVV10": -0.48, "RPBE": -0.13, "PBEsol": -0.41}, "energy per atom over the bulk metal": {"r²SCAN+rVV10": 0.47, "RPBE": 0.19, "PBEsol": 0.44}, "binding per atom, against free atoms": {"r²SCAN+rVV10": 3.35, "RPBE": 2.27, "PBEsol": 3.29}, "binding against two clusters, of 2 and 2 atoms": {"r²SCAN+rVV10": -0.33, "RPBE": -0.02, "PBEsol": -0.27}}, "agreement_on_the_sign": {"heaped less flat, for the whole cluster (positive if flat is lower)": "all 2 methods agree", "binding per atom, against lone adatoms": "too close to tell, as a value is within 0.04 eV of zero"}, "changes_of_form": ["In RPBE the flat cluster became heaped."], "structures_in_r²SCAN+rVV10": {"surface_cell_ang": [[10.89, 0.0], [-3.63, 10.27]], "flat": {"shape": "planar", "raised_atoms": 0, "distances_between_neighbours_ang": [2.5, 2.77, 2.81, 3.14, 3.18], "each_atom's_nearest_in_the_slab_ang": ["O 2.26", "O 2.30", "Mo 2.71, Mo 2.77, Mo 2.78, O 2.99, O 3.05", "Mo 2.74, Mo 2.74, Mo 2.76, O 2.95, O 3.03"], "heights_over_the_clean_slab's_highest_atom_but_H_ang": [1.54, 1.72, 1.06, 1.03], "largest_move_of_a_slab_atom_but_H_ang": 0.27, "bader_charge_e": -0.51, "atoms'_Hirshfeld_moments_muB": [0.0, 0.0, 0.0, 0.0], "moment_of_the_cell_muB": 0.0, "work_function_eV": 4.69, "binding_within_the_cluster_lifted_off_and_frozen_eV": 5.92, "binding_of_that_frozen_cluster_to_the_slab_eV": 6.4, "distance_to_its_periodic_image_ang": 5.6, "atoms_from_its_middle_ang": ["Au 1.23 0.19 0.20", "Au -1.23 -0.20 0.38", "Au -0.84 2.51 -0.28", "Au 0.85 -2.50 -0.30"], "nearest_slab_atoms_ang": ["O 2.95 -0.05 -1.25", "O -2.83 -0.21 -1.28", "Mo 0.45 1.51 -2.44", "Mo -0.42 -3.68 -2.43", "Mo 1.32 -0.90 -2.48", "Mo 2.24 -3.63 -2.41", "Mo -2.24 1.47 -2.43", "Mo -0.53 4.21 -2.46", "O 1.96 2.45 -1.33", "Mo -1.32 -1.08 -2.43", "O -1.90 -2.76 -1.35", "O 3.69 -2.71 -1.31", "O -3.70 2.40 -1.33", "O 1.00 5.02 -1.32"]}, "heaped": {"shape": "planar", "raised_atoms": 1, "distances_between_neighbours_ang": [2.63, 2.63, 2.78, 2.86], "each_atom's_nearest_in_the_slab_ang": ["Mo 2.77, Mo 2.82, Mo 2.82, O 3.03, O 3.08", "Mo 2.72, Mo 2.75, Mo 2.76, O 2.97, O 3.04", "Mo 2.71, Mo 2.75, Mo 2.79, O 2.96, O 3.07", "O 4.25"], "heights_over_the_clean_slab's_highest_atom_but_H_ang": [1.17, 1.09, 1.03, 3.3], "largest_move_of_a_slab_atom_but_H_ang": 0.14, "bader_charge_e": -0.98, "atoms'_Hirshfeld_moments_muB": [0.0, 0.0, 0.0, 0.0], "moment_of_the_cell_muB": 0.0, "work_function_eV": 4.94, "binding_within_the_cluster_lifted_off_and_frozen_eV": 6.24, "binding_of_that_frozen_cluster_to_the_slab_eV": 7.16, "distance_to_its_periodic_image_ang": 5.3, "atoms_from_its_middle_ang": ["Au 0.15 -0.38 -0.48", "Au 1.11 -2.98 -0.56", "Au -0.83 2.31 -0.62", "Au -0.43 1.05 1.65"], "nearest_slab_atoms_ang": ["Mo -0.35 3.84 -2.80", "Mo 2.40 -3.96 -2.74", "Mo 1.46 -1.31 -2.72", "Mo -2.10 1.11 -2.75", "Mo -0.25 -4.03 -2.72", "Mo 0.58 1.21 -2.77", "Mo -1.17 -1.44 -2.72", "O -3.59 2.03 -1.65", "O 3.88 -3.07 -1.63", "O -2.65 -0.53 -1.64", "O -1.73 -3.11 -1.64", "O 2.06 2.07 -1.63", "O 3.01 -0.48 -1.62", "O 1.14 4.64 -1.63", "Mo -2.95 3.68 -2.71"]}}, "lone_adatom": {"binding_against_the_free_atom_eV": {"r²SCAN+rVV10": 3.33, "RPBE": 2.22, "PBEsol": 3.24}, "in_r²SCAN+rVV10": {"each_atom's_nearest_in_the_slab_ang": ["Mo 2.72, Mo 2.74, Mo 2.74, O 2.98, O 3.01"], "heights_over_the_clean_slab's_highest_atom_but_H_ang": [1.03], "largest_move_of_a_slab_atom_but_H_ang": 0.09, "bader_charge_e": -0.33, "atoms'_Hirshfeld_moments_muB": [0.0], "moment_of_the_cell_muB": 0.0, "work_function_eV": 4.91}}, "free_atom's_unpaired_electrons": {"r²SCAN+rVV10": 1.0, "RPBE": 1.0, "PBEsol": 1.0}, "bulk_metal_cohesive_energy_eV": {"r²SCAN+rVV10": 3.82, "RPBE": 2.46, "PBEsol": 3.73}, "clean_slab_in_r²SCAN+rVV10": {"work_function_eV": 5.16}, "other_runs": "Those of the lone adatom, the clean slab and the other references are in this pair's record of two atoms, and each smaller cluster's in its own.", "notes_on_the_results": {"doubts": ["With 4 Au a learned potential gave a lower structure that came too near its periodic image, such as an endless chain, so a larger cell may hold a lower and longer shape."]}, "run_times": ["relaxations with a learned potential, and not DFT, 4 runs (76 atoms): 1 to 15 s each on one shared H100.", "search for a cluster's structures on the learned potential PET-MAD-S v1.6.0 (76 atoms): 292 s on 8 vCPUs (AMD EPYC).", "search for a cluster's structures on the learned potential PET-OMat-S v1.0.0 (76 atoms): 1,556 s on 8 vCPUs (AMD EPYC).", "r²SCAN+rVV10 points of a first look at a cluster, in the DFT code, 5 runs (76 atoms): 11 to 14 s each on one H100.", "r²SCAN+rVV10 points of a first look at a cluster (first steps chosen on PET-MAD-S v1.6.0, corrected to them), in the DFT code, 5 runs (76 atoms): 19 to 23 s each on one H100.", "r²SCAN+rVV10 points of a first look at a cluster (first steps chosen on PET-OMat-S v1.0.0, corrected to them), in the DFT code, 3 runs (76 atoms): 18 to 21 s each on one H100.", "r²SCAN+rVV10 points that relax a cluster (first steps chosen on PET-MAD-S v1.6.0, corrected to them), in the DFT code (76 atoms): 18 s on one H100.", "r²SCAN+rVV10 points that relax a cluster (first steps chosen on PET-OMat-S v1.0.0, corrected to them), in the DFT code, 2 runs (76 atoms): 31 to 38 s each on one H100.", "r²SCAN+rVV10 points that relax a cluster, with the search for lower states (first steps chosen on PET-MAD-S v1.6.0, corrected to them), in the DFT code, 2 runs (76 atoms): 56 to 65 s each on one H100.", "r²SCAN+rVV10 points that relax a cluster, with the search for lower states, in the DFT code (76 atoms): 49 s on one H100.", "RPBE points that relax a cluster, with the search for lower states (first steps chosen on PET-MAD-S v1.6.0, corrected to them), in the DFT code, 2 runs (76 atoms): 42 to 58 s each on one H100.", "PBEsol points that relax a cluster, with the search for lower states (first steps chosen on PET-MAD-S v1.6.0, corrected to them), in the DFT code, 2 runs (76 atoms): 33 to 81 s each on one H100.", "r²SCAN+rVV10 single points of a cluster lifted off its slab, with the search for lower states, in the DFT code, 2 runs (4 atoms): 10 to 12 s each on one H100."]}